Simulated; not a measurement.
{"formula": "Lu5Sn3O", "space_group": "I4/mcm", "property": "Bader charges", "method": {"name": "r²SCAN, with Bader's analysis of the density", "program": "our DFT code", "known_error": "In our tests on over 100 crystals, our DFT code's and VASP's mean charges of an element differed by 0.01 e in the median, and by about 0.3 e at most, in perchlorates, where our DFT code's match a calculation with all the electrons."}, "notes": ["Sites are numbered by element in the order of the structure's list, and are given only where an element's atoms differ by 0.05 e or more.", "A Bader charge is not an oxidation state: in a salt it's usually smaller, and in an alloy it also counts how the atoms share the space.", "Our own script averages the atoms' charges, and gives any maximum of the density on a bond between two like atoms of a non-metal or metalloid to those atoms.", "Electrons between the atoms, as in an electride, count as an atom's unless the density has a maximum there.", "The values leave out spin–orbit coupling."], "caution": "The crystal's structure or ground state is in some doubt; see the notes after the results.", "values": {"mean_charges_e": {"Lu": 1.51, "Sn": -2.03, "O": -1.48}, "charges_of_unlike_sites_e": {"Lu1": 1.42, "Lu2": 1.54, "Sn1": -2.17, "Sn2": -1.96}, "mean_basin_volumes_Å3": {"Lu": 17.2, "Sn": 38.3, "O": 13.3}}, "structure": {"cell": {"a": 7.97, "c": 13.491}, "sites": [["Lu", "4c", 0, 0, 0], ["Lu", "16l", 0.1508, 0.6508, 0.1499], ["Sn", "4a", 0, 0, 0.25], ["Sn", "8h", 0.353, 0.853, 0], ["O", "4b", 0, 0.5, 0.25]], "relaxed_in": "r²SCAN", "starting_structure": "a guess, made by putting other elements into another crystal's structure, and relaxing or resizing it with learned potentials"}, "ground_state": {"method": "r²SCAN", "program": "our DFT code", "energy_above_hull_meV_per_atom": 0, "magnetic_order": "ferromagnetic", "kind_of_order_is_decided_in_this_method": false}, "notes_on_the_results": {"notes": ["The remaining notes are on the crystal's structure and ground state.", "The magnetic order is undecided, since a rougher run with opposed spins, which are slight within the atomic spheres, ended near or below parallel spins and wasn't followed up. DFT often gives a metal weak moments that the real one lacks, so this one's may not be real."]}, "run_times": {"this_property": ["Our DFT code, r²SCAN single point with Bader charges (18 atoms, 200 k-points, spin-polarised): 1.7 min on 16 vCPUs (AMD EPYC)."]}}